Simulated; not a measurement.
{"material": "amorphous Si₄₇Al₃₀La₂₃ oxide", "family": "silicate, aluminate and oxynitride glasses", "design": {"Al": 30, "Mg": 0, "Sr": 0, "La": 23, "Y": 0, "Sc": 0, "Ta": 0, "Ti": 0, "nitrogen": 0}, "nominal_atomic_percent": {"Si": 17.18, "Al": 10.97, "La": 8.41, "O": 63.44}, "method": "One small cell of this glass, which a learned potential quenched from the melt. r²SCAN in the DFT code relaxed the atoms without spin, in a cell whose volume the potential had set, and HSE06 was run on the result. A gap lies between a cell's highest filled and lowest empty levels at Γ, so tail and defect states count. The formation energy is from the elements' crystals and O₂ and N₂ molecules, with no correction. The quench is many orders of magnitude faster than any real melt's, and the glass has no hydrogen or pores, so a deposited film may be denser or lighter. This composition may crystallise or unmix when it is really melted.", "check_against_measurements": "None of these values has been checked against measurements.", "atoms_in_the_cell": {"Al": 9, "La": 7, "O": 52, "Si": 14}, "shows_crystalline_order": false, "formation_energy_ev_per_atom": -3.183, "r2scan_gap_ev": 4.45, "hse06_gap_ev": 5.615, "relaxation": {"converged": true, "steps": 6, "energy_change_ev": -0.118, "largest_force_left_ev_per_angstrom": 0.024}, "structure_from_the_learned_potential": {"cubic_cell_side_angstrom": 10.55, "positions_angstrom": {"Al": [[9.161, 9.427, 0.719], [8.646, 0.543, 8.685], [4.737, 5.86, 2.138], [8.129, 8.07, 8.341], [6.886, 7.622, 0.811], [5.228, 2.675, 0.923], [3.37, 0.964, 3.158], [7.294, 4.42, 1.749], [8.821, 2.229, 0.755]], "La": [[2.134, 5.094, 4.552], [1.667, 8.048, 1.733], [2.65, 1.058, 10.313], [8.963, 5.608, 5.889], [9.63, 5.748, 10.139], [1.489, 1.163, 6.382], [6.065, 9.856, 3.049]], "O": [[6.961, 0.591, 8.368], [5.03, 1.865, 9.805], [7.565, 5.955, 0.846], [2.621, 6.634, 6.583], [1.362, 4.083, 2.342], [3.274, 9.272, 0.425], [1.281, 10.426, 8.546], [6.008, 0.814, 4.752], [6.465, 6.036, 5.452], [9.045, 3.184, 9.737], [8.366, 3.827, 7.125], [4.456, 10.117, 8.827], [0.46, 0.721, 4.375], [2.063, 2.412, 8.532], [4.547, 5.241, 3.832], [5.477, 4.416, 1.435], [7.735, 9.029, 1.76], [1.209, 4.774, 10.416], [5.65, 8.143, 10.17], [2.714, 7.378, 3.845], [5.002, 6.384, 7.449], [0.024, 6.309, 1.933], [7.179, 4.541, 3.55], [4.684, 1.288, 2.024], [3.646, 9.786, 3.637], [3.336, 7.625, 8.98], [10.281, 4.69, 4.112], [0.161, 8.726, 10.333], [2.931, 4.97, 8.443], [8.921, 0.518, 10.446], [8.908, 6.552, 8.042], [9.716, 1.628, 7.752], [9.863, 1.675, 2.06], [9.187, 4.095, 1.638], [4.841, 8.203, 5.381], [5.545, 3.429, 5.427], [0.178, 4.233, 8.052], [6.954, 8.148, 7.025], [9.324, 9.493, 8.162], [10.423, 9.699, 2.126], [0.823, 7.944, 7.873], [5.591, 7.392, 2.155], [1.949, 3.655, 6.329], [2.243, 9.037, 5.82], [0.364, 6.991, 5.435], [3.298, 3.21, 0.734], [4.79, 1.484, 7.091], [3.542, 1.766, 4.746], [3.084, 5.84, 1.472], [1.877, 0.857, 2.219], [8.216, 8.181, 10.109], [7.121, 2.654, 1.136]], "Si": [[3.489, 6.389, 7.969], [5.931, 4.728, 4.533], [5.409, 0.916, 8.521], [10.383, 4.783, 2.51], [1.809, 3.879, 7.956], [5.809, 7.264, 6.353], [3.382, 8.568, 4.683], [4.246, 8.755, 9.772], [0.297, 0.635, 2.766], [2.294, 4.46, 0.985], [5.051, 1.856, 5.498], [1.386, 7.714, 6.399], [0.32, 9.178, 8.776], [9.411, 3.191, 8.14]]}}, "structure_relaxed_by_dft": {"cubic_cell_side_angstrom": 10.55, "positions_angstrom": {"Al": [[9.153, 9.424, 0.703], [8.646, 0.554, 8.679], [4.732, 5.873, 2.131], [8.128, 8.073, 8.336], [6.884, 7.621, 0.818], [5.223, 2.697, 0.917], [3.365, 0.967, 3.174], [7.299, 4.41, 1.761], [8.828, 2.238, 0.758]], "La": [[2.104, 5.113, 4.548], [1.678, 8.023, 1.705], [2.65, 1.068, 10.323], [8.932, 5.576, 5.896], [9.587, 5.773, 10.141], [1.453, 1.15, 6.397], [6.094, 9.964, 2.974]], "O": [[6.955, 0.579, 8.373], [5.026, 1.847, 9.811], [7.579, 5.956, 0.861], [2.653, 6.64, 6.602], [1.37, 4.061, 2.347], [3.289, 9.285, 0.422], [1.275, 10.435, 8.558], [6.006, 0.847, 4.748], [6.45, 6.032, 5.459], [9.048, 3.184, 9.738], [8.351, 3.827, 7.153], [4.437, 10.121, 8.807], [0.497, 0.692, 4.358], [2.043, 2.41, 8.535], [4.527, 5.24, 3.823], [5.487, 4.428, 1.429], [7.731, 9.04, 1.752], [1.193, 4.781, 10.421], [5.67, 8.173, 10.148], [2.721, 7.411, 3.819], [5.02, 6.37, 7.499], [0.046, 6.292, 1.965], [7.161, 4.545, 3.562], [4.676, 1.3, 2.031], [3.687, 9.811, 3.675], [3.338, 7.611, 9.018], [10.28, 4.668, 4.118], [0.158, 8.688, 10.308], [2.922, 4.963, 8.461], [8.924, 0.517, 10.438], [8.945, 6.588, 8.008], [9.718, 1.639, 7.749], [9.899, 1.678, 2.048], [9.188, 4.092, 1.64], [4.81, 8.166, 5.421], [5.515, 3.44, 5.43], [0.178, 4.234, 8.022], [6.938, 8.139, 7.026], [9.323, 9.502, 8.16], [10.427, 9.696, 2.102], [0.828, 7.96, 7.852], [5.592, 7.394, 2.135], [1.953, 3.652, 6.326], [2.234, 9.032, 5.809], [0.412, 6.922, 5.442], [3.292, 3.213, 0.73], [4.791, 1.501, 7.098], [3.517, 1.764, 4.769], [3.077, 5.833, 1.469], [1.897, 0.839, 2.196], [8.224, 8.155, 10.106], [7.119, 2.634, 1.155]], "Si": [[3.495, 6.383, 7.991], [5.902, 4.733, 4.531], [5.401, 0.913, 8.519], [10.389, 4.758, 2.516], [1.805, 3.876, 7.95], [5.794, 7.241, 6.372], [3.397, 8.578, 4.683], [4.259, 8.768, 9.773], [0.319, 0.618, 2.746], [2.282, 4.457, 0.979], [5.036, 1.867, 5.504], [1.408, 7.698, 6.39], [0.321, 9.182, 8.769], [9.411, 3.195, 8.15]]}}, "run_times": ["a learned potential's quench at 7 K/ps in LAMMPS, 4 melts to a run, 4 runs (402 atoms): 2,874 to 3,466 s each on 4 vCPUs (AMD EPYC).", "a learned potential's quench of 6 small cells in LAMMPS (82 atoms): 169 s on 4 vCPUs (AMD EPYC).", "r²SCAN relaxation, 6 runs (82 atoms): 34 to 55 s each on 16 vCPUs (Intel Xeon).", "r²SCAN single point, 6 runs (82 atoms): 8 to 14 s each on 16 vCPUs (Intel Xeon).", "HSE06 single point, 6 runs (82 atoms): 18 to 44 s each on 16 vCPUs (Intel Xeon)."]}